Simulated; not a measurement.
{"film": "amorphous In–Ga oxide (In:Ga = 2:1)", "defect": "one H in an oxygen vacancy", "series": "Single H atoms in oxygen vacancies in amorphous In–Ga oxide (In:Ga = 2:1), from site to site", "method": "Plane-wave PAW DFT in our DFT code, at the one k-point (¼, ¼, ¼) and at the film's own fixed lattice. r²SCAN found the structures, with the middle of a smooth cutoff at 330 eV in the searches and then at 540 eV. HSE06, DD-PBE0 and HISS are single points at those structures, at 510 eV. DD-PBE0 has 1/ε∞ = 0.259 of exact exchange, by the film's calculated ε∞, and HISS is a double range-separated hybrid. An even number of electrons was relaxed without spin, and then tested for a lower magnetic state in r²SCAN, but in the hybrids only at saddles with a narrow gap. \"HSE06, relaxed\" is no single point, but has each structure converged again in HSE06. At each charge DFT relaxed starting structures about the site, and for a full shell that stayed there a learned potential proposed more. The lowest form at the site was taken, which needn't be the lowest in the cell. Where hops were searched, it then settled, step by step, into any lower minimum that it reaches with its electrons kept, either over less than 0.2 eV or, if that minimum is no hop away, by a way no higher than its lowest hop. Values are for the settled form unless they say otherwise. Only forms with the H on metal were searched, and a hydroxyl beside trapped electrons may lie lower. Further electrons count as the defect's if a metal within 4.2 Å of the H has a good share of them, so their trap may be a new bond beside it. Some starts at −1 moved metals or an O by 1 to 3 Å to make room for one, and how fast such a form arises is unknown. The learned potential followed up only the first round of those starts, and only where that gave a new or lower form. A hop moves an O or H by over 1.5 Å to another site, or changes what an H is bonded to. It keeps any trapped electrons at every minimum and saddle on its way, and in r²SCAN has a barrier back of at least 0.15 eV. Its barrier is r²SCAN's highest saddle over the start, with no zero-point energy or correction for images. Where it has several, those within 0.1 eV of that one were tested too, and some lower ones, as where its prefactor is large. Its rate adds the waiting time over any of them that lengthens the wait by a quarter or more in some method. An untested one may still be the slowest. A rate is along that one way, and counts no time in any minimum but the start. A hop's end may fall further. A single hop may be undone, so these aren't the activation energies of diffusion. Climbing-image nudged elastic bands (NEBs) ran towards the likeliest neighbouring minima. A saddle was sought at each hump, and any that converged was relaxed down both sides, until saddles, or NEBs with no hump, joined the two ends, or a few rounds had run. The lowest hops found are given, with each sort of end in turn. Rates are from harmonic transition-state theory with quantum modes and no thermal expansion, times Skodje and Truhlar's tunnelling factor for a parabolic barrier. A prefactor is one saddle's rate divided by exp(−barrier/kT), so it includes the zero-point energy, which the barrier leaves out. Every method's rate has r²SCAN's prefactor, in which any other mode within 15 cm⁻¹ of zero counts as 15. The modes are the whole cell's, at the lower cutoff. Structures and charges are r²SCAN's. In, Ga and Zn count as bonded to O within 2.65, 2.35 and 2.5 Å, and to H within 2.45, 2.2 and 2.25. A bond to O is broken or made if it passes that by 0.15 Å on both sides. Coordinates are in Å from the O, the vacant site, the H or the middle of two H.", "film's_making": "The film is modelled by 8 cubic, periodic and stoichiometric cells of 180 atoms, with no surface and no hydrogen of their own. A learned potential cooled each from a melt, at 10 K/ps from 1,900 to 700 K, at no pressure. r²SCAN relaxed the cells to zero pressure, though a cube keeps a shear stress of about 1 GPa, and aged them: it put a vacancy (neutral, and +2) or a proton at each O, or a hydride beside each metal atom, relaxed, undid that and relaxed again, and kept any form that was over 0.04 eV lower with no O–O or metal–metal bond. A wider search can still find lower ones. A sputtered or ALD film isn't made so, and its structure may differ.", "known_errors": "At 34 sites r²SCAN's search was repeated with twice the effort and another seed. Of their 50 lowest barriers, 37 stayed within 0.05 eV. The rest moved by a median of 24%, and three several-fold, mostly as the defect began in another form. At the full cutoff and with opposite finite differences, 12 hops' r²SCAN prefactors moved by 0.08 of a decade (root mean square; 20%), but the harmonic approximation itself wasn't tested. Converged again in cells eight times as large, in r²SCAN at the lower cutoff, 61 barriers moved by 0.10 eV (root mean square; 12% of their mean), and most where the defect rearranges the film widely. Nine more had saddles whose filled level lay over r²SCAN's conduction edge or within 0.3 eV of it, and at least four of those ionised. Even with their electrons kept at the defect, the nine fell by 25% on average (17% in HSE06 at those structures), and two by over 75%. At the same structures, 31 r²SCAN barriers differed in VASP by 0.05 eV (root mean square; 6%). Against the RPA at the same structures, 36 barriers of defects with H were on average 12% lower in r²SCAN, and 7 to 8% in HSE06 and DD-PBE0, while HISS's scattered by 12%. For 24 of bare vacancies, the root mean square difference was 5% in HSE06 and DD-PBE0, 10% in r²SCAN and 14% in HISS.", "lab_check": "We found no measured barrier or rate that is known to be this defect's, so these values are unchecked. Models of films' anneals and transistors' drift that were built on like calculations have missed their tests against measurements.", "cell": {"atoms": "In48 Ga24 O108", "side_Å": 13.21, "film's_density_g/cm³": 6.44}, "site": "cell 7, site 164 (InGa2), an O that was chosen at random, apart from its cell's others", "charges": [{"charge": "+1", "start": {"vacant_O_site_in_the_perfect_film": {"its_metals_(and_how_many_O_each_has)": "Ga at 1.86 Å (5 O), Ga at 1.94 Å (5 O), In at 2.26 Å (7 O)", "Bader_charge_e": -1.3, "electron's_potential_energy_over_the_mean_at_O_eV": -0.07}, "hydrogen_is": "H on metal", "hydrogen": [{"nearest_O_Å": 2.697, "its_metals": "Ga at 1.58 Å (3 O), In at 2.44 Å (5 O)", "Bader_charge_e": -0.43}]}, "search": "36 relaxations at neighbouring places, 19 NEBs and 27 saddles", "ionising": "It can give electrons to the conduction band, as it becomes a hydroxyl. In r²SCAN the lowest such way found has its top 1.36 eV over the start. That is only an upper bound, and has no rate, since the band lies well over its true edge at this k-point.", "hops": [{"hop": "the O about the H rearrange", "saddles_on_the_way": 2, "H_moves_Å": [0.92], "film's_change": {"furthest_move": "O by 2.35 Å", "move_over_0.5_Å": "4 O and 1 Ga", "bonds_broken": "5 In–O", "bonds_made": "6 In–O"}, "saddle": {"its_unstable_mode_moves_most": "O", "hydrogen": [{"nearest_O_Å": 2.037, "its_metals": "Ga at 1.50 Å (3 O), In at 2.37 Å (6 O)", "Bader_charge_e": -0.37}], "moving_O's_metals": "Ga at 1.80 Å (4 O), In at 2.13 Å (6 O), In at 2.62 Å (6 O)", "atoms_within_3.5_Å_of_the_moving_O_xyz": "O 0.00 0.00 0.00; Ga 1.55 -0.83 -0.42; H 1.12 1.42 -0.94; In -0.11 1.86 1.04; O -1.26 -2.15 -0.74; In -2.55 -0.61 0.14; O -2.22 1.49 0.32; In -0.79 -1.02 -2.55; O 1.65 -2.33 0.65; O -0.03 0.62 2.93; O -1.82 -1.52 1.88; O 1.47 -1.55 -2.20; In -0.39 -2.85 1.16; O 3.25 -0.14 -0.32", "imaginary_wavenumber_cm⁻¹": 77}, "end": {"hydrogen_is": "H on metal", "hydrogen": [{"nearest_O_Å": 2.231, "its_metals": "Ga at 1.51 Å (3 O), In at 2.38 Å (6 O)", "Bader_charge_e": -0.37}]}, "end_over_the_start_eV": {"r²SCAN": 0.71, "HSE06": 0.72, "DD-PBE0": 0.72, "HISS": 0.76, "HSE06, relaxed": 0.61}, "barrier_eV": {"r²SCAN": 0.98, "HSE06": 0.87, "DD-PBE0": 0.86, "HISS": 0.75, "HSE06, relaxed": 0.85}, "barrier's_range_across_methods": {"eV": 0.23, "percent_of_their_mean": 26}, "zero-point_change_eV": 0.05, "rates": {"100 °C": {"prefactor_THz": 1.5, "log10_of_the_rate_per_second": {"r²SCAN": -1.0, "HSE06": 0.4, "DD-PBE0": 0.5, "HISS": 2.0, "HSE06, relaxed": 0.6}, "range_in_decades": 3.0, "H's_rate_over_D's": 0.8}, "250 °C": {"prefactor_THz": 2.3, "log10_of_the_rate_per_second": {"r²SCAN": 2.9, "HSE06": 4.0, "DD-PBE0": 4.0, "HISS": 5.1, "HSE06, relaxed": 4.1}, "range_in_decades": 2.2, "H's_rate_over_D's": 0.9}, "400 °C": {"prefactor_THz": 2.9, "log10_of_the_rate_per_second": {"r²SCAN": 5.1, "HSE06": 5.9, "DD-PBE0": 6.0, "HISS": 6.8, "HSE06, relaxed": 6.1}, "range_in_decades": 1.7, "H's_rate_over_D's": 0.9}}, "notes": ["In HISS there is little or no barrier back, so the end wouldn't last."]}, {"hop": "from H on metal to a hydroxyl", "saddles_on_the_way": 2, "H_moves_Å": [2.53], "film's_change": {"furthest_move": "O by 0.80 Å", "move_over_0.5_Å": "3 O and 1 In", "bonds_broken": "3 In–O and 1 Ga–O", "bonds_made": "3 In–O"}, "saddle": {"its_unstable_mode_moves_most": "H", "hydrogen": [{"nearest_O_Å": 1.373, "next_O_Å": 2.48, "between_those_O_Å": 3.02, "nearest_O's_metals": "In at 2.11 Å (6 O), In at 2.15 Å (6 O), In at 2.19 Å (6 O)", "its_metals": "Ga at 1.79 Å (3 O), In at 2.29 Å (6 O)", "Bader_charge_e": 0.07}], "atoms_within_3.5_Å_of_the_moving_H_xyz": "H 0.00 0.00 0.00; O -0.02 0.60 1.24; Ga -0.18 0.34 -1.74; In -2.00 -0.12 1.12; O 1.01 1.84 -1.32; O -1.95 1.67 -0.29; In 0.06 2.66 0.51; O 1.63 -2.18 -0.46; O -0.99 -2.49 0.99; O 2.67 0.30 1.18; Ga -0.03 -2.91 -0.52; O 1.08 -0.64 -2.88; In 1.40 0.75 2.85; Ga 2.46 -1.46 -1.91", "imaginary_wavenumber_cm⁻¹": 1353}, "end": {"hydrogen_is": "a hydroxyl", "hydrogen": [{"nearest_O_Å": 0.975, "next_O_Å": 2.09, "between_those_O_Å": 2.64, "nearest_O's_metals": "In at 2.18 Å (6 O), In at 2.18 Å (6 O), In at 2.26 Å (6 O)", "Bader_charge_e": 0.59}], "trapped_electrons": {"of_the_highest_filled_level": "Ga with 3 O has 28% (and gains 0.83 e), Ga with 4 O has 6% (and gains 0.19 e)", "closest_of_those_metals": "Ga–Ga at 3.23 Å, against 3.37 in the perfect film"}}, "end_over_the_start_eV": {"r²SCAN": 0.51, "HSE06": 0.49, "DD-PBE0": 0.52, "HISS": 0.76, "HSE06, relaxed": 0.48}, "barrier_eV": {"r²SCAN": 1.45, "HSE06": 1.46, "DD-PBE0": 1.47, "HISS": 1.62, "HSE06, relaxed": 1.45}, "barrier's_range_across_methods": {"eV": 0.17, "percent_of_their_mean": 11}, "zero-point_change_eV": -0.05, "rates": {"100 °C": {"prefactor_THz": 230.0, "log10_of_the_rate_per_second": {"r²SCAN": -5.2, "HSE06": -5.3, "DD-PBE0": -5.5, "HISS": -7.5, "HSE06, relaxed": -5.2}, "range_in_decades": 2.3, "H's_rate_over_D's": 4.7}, "250 °C": {"prefactor_THz": 71.0, "log10_of_the_rate_per_second": {"r²SCAN": -0.1, "HSE06": -0.2, "DD-PBE0": -0.3, "HISS": -1.8, "HSE06, relaxed": -0.1}, "range_in_decades": 1.6, "H's_rate_over_D's": 2.3}, "400 °C": {"prefactor_THz": 48.0, "log10_of_the_rate_per_second": {"r²SCAN": 2.8, "HSE06": 2.8, "DD-PBE0": 2.7, "HISS": 1.5, "HSE06, relaxed": 2.8}, "range_in_decades": 1.3, "H's_rate_over_D's": 1.9}}}, {"hop": "from H on metal to a hydroxyl", "saddles_on_the_way": 2, "H_moves_Å": [2.02], "film's_change": {"furthest_move": "O by 0.84 Å", "move_over_0.5_Å": "3 O and 2 In", "bonds_broken": "3 In–O and 1 Ga–O", "bonds_made": "4 In–O"}, "saddle": {"its_unstable_mode_moves_most": "H", "hydrogen": [{"nearest_O_Å": 1.377, "next_O_Å": 2.47, "between_those_O_Å": 2.83, "nearest_O's_metals": "Ga at 2.00 Å (4 O), In at 2.17 Å (5 O), In at 2.25 Å (6 O)", "its_metals": "Ga at 2.05 Å (3 O), In at 2.35 Å (6 O)", "Bader_charge_e": 0.08}], "atoms_within_3.5_Å_of_the_moving_H_xyz": "H 0.00 0.00 0.00; O -1.19 -0.08 0.69; Ga 1.64 0.98 -0.73; In 0.29 0.57 2.26; O 0.24 2.36 0.69; In -0.48 -2.20 -1.72; Ga -2.70 1.03 0.01; O 1.15 -1.68 2.10; O -2.01 1.60 -1.57; Ga 2.06 -2.14 0.56; O 0.88 1.94 -2.17; In -2.24 -1.91 1.17; O -2.42 -1.31 -1.75; O -0.76 -3.17 0.21; O 0.47 -1.00 -3.10; In -0.58 3.14 -1.24; O 1.75 -2.70 -1.25", "imaginary_wavenumber_cm⁻¹": 1516}, "end": {"hydrogen_is": "a hydroxyl", "hydrogen": [{"nearest_O_Å": 0.977, "next_O_Å": 2.44, "between_those_O_Å": 2.82, "nearest_O's_metals": "Ga at 2.02 Å (4 O), In at 2.18 Å (5 O), In at 2.41 Å (6 O)", "Bader_charge_e": 0.56}], "trapped_electrons": {"of_the_highest_filled_level": "Ga with 3 O has 24% (and gains 0.76 e), Ga with 4 O has 6% (and gains 0.20 e)", "closest_of_those_metals": "Ga–Ga at 3.27 Å, against 3.37 in the perfect film"}}, "end_over_the_start_eV": {"r²SCAN": 0.89, "HSE06": 0.85, "DD-PBE0": 0.88, "HISS": 1.11, "HSE06, relaxed": 0.84}, "barrier_eV": {"r²SCAN": 1.7, "HSE06": 1.71, "DD-PBE0": 1.73, "HISS": 1.94, "HSE06, relaxed": 1.72}, "barrier's_range_across_methods": {"eV": 0.23, "percent_of_their_mean": 13}, "zero-point_change_eV": -0.08, "rates": {"100 °C": {"prefactor_THz": 430.0, "log10_of_the_rate_per_second": {"r²SCAN": -8.4, "HSE06": -8.4, "DD-PBE0": -8.7, "HISS": -11.5, "HSE06, relaxed": -8.6}, "range_in_decades": 3.1, "H's_rate_over_D's": 9.2}, "250 °C": {"prefactor_THz": 64.0, "log10_of_the_rate_per_second": {"r²SCAN": -2.6, "HSE06": -2.6, "DD-PBE0": -2.8, "HISS": -4.8, "HSE06, relaxed": -2.8}, "range_in_decades": 2.2, "H's_rate_over_D's": 2.8}, "400 °C": {"prefactor_THz": 36.0, "log10_of_the_rate_per_second": {"r²SCAN": 0.8, "HSE06": 0.8, "DD-PBE0": 0.6, "HISS": -0.9, "HSE06, relaxed": 0.7}, "range_in_decades": 1.7, "H's_rate_over_D's": 2.1}}}]}], "note_on_the_runs": "A run of rough relaxations has up to four, with the time of all and the steps of the longest.", "run_times": ["rough r²SCAN relaxations of a search, in our DFT code, 9 runs (180 atoms): 495 to 890 s each on 8 vCPUs (AMD EPYC).", "rough r²SCAN bands, with their saddles and descents, in our DFT code, 19 runs (180 atoms): 161 to 2,425 s each on 8 vCPUs (AMD EPYC, Intel Xeon).", "r²SCAN saddle search and single point, in our DFT code, 4 runs (180 atoms): 233 to 443 s each on 8 vCPUs (AMD EPYC).", "single points in HSE06, DD-PBE0, HISS, with the search for lower states, in our DFT code, 6 runs (180 atoms): 39 to 49 s each on one H200.", "HSE06 saddle search and single point, in our DFT code, 3 runs (180 atoms): 32 to 36 s each on one H200.", "r²SCAN relaxation and single point, in our DFT code, 3 runs (180 atoms): 214 to 423 s each on 8 vCPUs (AMD EPYC, Intel Xeon).", "HSE06 relaxation and single point, in our DFT code, 3 runs (180 atoms): 24 to 26 s each on one H200.", "the whole cell's rough r²SCAN force constants, by finite differences, in our DFT code, 4 runs (180 atoms): 173 to 192 s each on one H200."]}